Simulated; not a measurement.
{"series": "Pairs of an interstitial O with a defect between the sites in 4H-SiC, at the charge +2", "what_changes": "the partner", "about": "These values are gathered from the members' own records, and the series may have further members that aren't given here. A pair of members is compared in the methods that have both. The methods disagree on it if two put it in opposite orders, each by more than any stated margin, and it's otherwise too close to tell if one is within that margin. Signs are counted likewise. A percentage is null where the mean size is within the margin. Agreement between methods doesn't show that they're right.", "quantities": [{"quantity": "the relaxation volume with the Fermi level tied to the conduction band's edge, in Å³", "methods_and_checks": ["Plane-wave PAW DFT, from supercells' stresses, with each method on its own lattice. Against measurements, and as a share of their mean size, HSE06 missed the volumes of 12 dopants in Si, Ge, GaAs and diamond by 20% on average, the pressure shifts of 16 levels in Si, Ge, GaAs and InP by 19%, and the traceless dipoles of 6 defects in Si and diamond by 26%, with every clear sign right. Most of those levels' shifts are largely the band's own. No other host was checked, and so no oxide or nitride."], "members": [{"member": "an interstitial C", "HSE06": 18.5, "DD-r²SCAN": 18.8, "r²SCAN": 19.1}, {"member": "an interstitial N", "HSE06": 17.7, "DD-r²SCAN": 18.0, "r²SCAN": 18.3}], "agreement": {"margin": 0.7, "all methods": {"on_each_member's_sign": {"agree": 2, "disagree": 0}, "on_each_pair's_order": {"agree": 1, "disagree": 0}}, "DD-r²SCAN against HSE06": {"on_each_member's_sign": {"agree": 2, "disagree": 0}, "on_each_pair's_order": {"agree": 1, "disagree": 0}, "mean_difference": 0.3, "mean_absolute_difference_as_percent_of_the_mean_size": 1.7, "mean_absolute_difference_in_changes_between_members_as_percent_of_their_mean_size": 0.0}, "r²SCAN against HSE06": {"on_each_member's_sign": {"agree": 2, "disagree": 0}, "on_each_pair's_order": {"agree": 1, "disagree": 0}, "mean_difference": 0.6, "mean_absolute_difference_as_percent_of_the_mean_size": 3.3, "mean_absolute_difference_in_changes_between_members_as_percent_of_their_mean_size": 0.0}}}]}